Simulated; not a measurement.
{"property": "structure and energy of a dislocation's core", "host": "BN", "host_structure": "zinc-blende", "dislocation": "Frank partial of interstitial type", "burgers_vector": "1/3⟨111⟩, 2.08 Å long", "line": "⟨110⟩", "fault_plane": "{111}", "form": "a bonding that a classical potential proposed", "series": "The Frank partial of interstitial type by host and by form, and the dislocations of c-BN.", "cell": "A periodic cell of 312 atoms, 5.1 Å long along the line, has two straight dislocations of opposite sign, joined by a ribbon of extrinsic stacking fault. Each lies 12 Å from the nearest other, and the cell was strained to cancel its mean stress, except along the line. The two cores are chemically unlike, and can carry opposite charges, which shifts each one's electrostatic potential.", "method": "Plane-wave PAW DFT, at 0 K, with no vibrations or spin–orbit coupling. Every run has a cutoff of 330 eV (the middle of its fade, and below the program's default for many elements) and Gaussian smearing of 0.01 eV. r²SCAN relaxed the structures, at its own lattice. The values in HSE06 and a dielectric-dependent r²SCAN hybrid (22.4% exact exchange, which is 1/ε∞ in r²SCAN) are single points on those. Each supercell's energy follows the DFT code's search for lower electronic states, magnetic ones included. Forces are under 0.005 eV/Å on a 1×1×2 k-mesh that is shifted by a quarter step. The final energies and bands are on Γ-centred meshes, of 1×1×6 in r²SCAN, and 1×1×4 in HSE06 and the dielectric-dependent r²SCAN hybrid.", "search": "Classical potentials, fitted to other crystals of this sort or to this one, relaxed 7854 starts from elasticity, some after heating. DFT relaxed 3 of their low or well-known forms. The learned potential PET-MAD then relaxed 320 random leaps from the lowest, and DFT relaxed 1 of its other forms. Only neutral, stoichiometric cells of this period were tried.", "definition": "Energies are for each Å of one dislocation, as the mean of the two. The excess is over the same atoms in the perfect crystal, and depends on this cell. The core's energy is that less the array's anisotropic elastic energy and the fault's, such that a lone dipole of width d along x has 2 E_core + 2 K ln(d/b) + γd. So it depends on the choice of b as the core's radius. The excess volume is the cell's over the crystal's for the same atoms, at the crystal's length along the line. Forms are compared by the core's energy, with r²SCAN's elastic and fault energies in every method.", "known_errors": "This kind of calculation missed its check against measurements. Only 4 of 11 HSE06 level depths were within a factor of 1.5 (median error 61%), and those of partials in CdTe, ZnSe and GaN, which charge each other in these cells, were 680–850% too deep. r²SCAN matched 9 of 11 imaged forms, no better than guessing, missing AlN's edge and GaN's mixed core. Two spacings in CdTe were 1% and 11% too wide. Energies and bond lengths are unchecked. For the lowest forms of 12 partials and Lomer dislocations, a cell with 1.8 times the atoms changed the core's energy by 0.005 eV/Å (2%) on average, and the array's HSE06 gap by 0.05 eV (5%). Split and metallic cores can change several times as much. In 19 random cases, twice as many leaps from another seed found a lower form twice, by up to 0.015 eV/Å (4%), and once missed the first search's, by 0.07 eV/Å (12%). In 58 tests of r²SCAN, PBEsol and RPBE on small cells, these settings gave forces within 0.5% of those at 600 eV with the default cores.", "doubts": ["Some of these results are doubtful; see the notes after them."], "excess_energy_eV_per_ang": {"r²SCAN": 3.962, "HSE06": 4.039, "dielectric-dependent r²SCAN hybrid": 4.147}, "agreement": "They span 0.185 eV/Å, or 5% of their mean size.", "in_r²SCAN": {"core_energy_eV_per_ang": 3.221, "elastic_energy_eV_per_ang": 0.664, "prefactor_K_eV_per_ang": 1.013, "fault_energy_mJ_per_m2": 189, "excess_volume_ang3_per_ang": 2.5, "crystal": {"lattice_ang": {"a": 3.61}, "stiffness_GPa": {"C11": 824, "C12": 175, "C44": 468}}}, "forms": {"energy_over_r²SCAN's_lowest_form_eV_per_ang": {"a bonding that a classical potential proposed": {"r²SCAN": 0.0, "HSE06": 0.0, "dielectric-dependent r²SCAN hybrid": 0.0}, "another bonding, which relaxed from the start '5/7 ring, with every atom fourfold' (rings as seen along the line)": {"r²SCAN": 0.102, "HSE06": 0.101, "dielectric-dependent r²SCAN hybrid": 0.105}}, "agreement": "No method puts another form more than 0.005 eV/Å below r²SCAN's lowest."}, "Kohn_Sham_levels": {"about": "In eV above the perfect crystal's valence edge, as the potential at the atoms farthest from the cores places it, and at the mesh's k-points. They include the shifts from the array's strain and its fault. Where has_gap is false, bands overlap or are partly filled. bands has up to four filled and four empty ones that reach into the gap (in a magnetic cell each is one spin's), each as its lowest and highest level, its filling, and at its end nearest mid-gap its shares within 2.3 bonds of the B core and the N core (where an even spread gives 0.11).", "r²SCAN": {"crystal's_gap": 5.0, "highest_filled_level": 2.3, "lowest_empty_level": 2.44, "has_gap": false, "sum_of_the_moments'_sizes_muB": 1.3}, "HSE06": {"crystal's_gap": 5.79, "highest_filled_level": 2.49, "lowest_empty_level": 3.39, "has_gap": true, "sum_of_the_moments'_sizes_muB": 1.6, "bands": [[0.21, 1.37, 1.0, 0.0, 0.95], [0.21, 1.37, 1.0, 0.0, 0.95], [0.76, 2.49, 1.0, 0.94, 0.0], [0.76, 2.49, 1.0, 0.94, 0.0], [3.39, 4.32, 0.0, 0.95, 0.0], [3.39, 4.32, 0.0, 0.95, 0.0], [3.57, 5.43, 0.0, 0.0, 0.96], [3.57, 5.43, 0.0, 0.0, 0.96]]}, "dielectric-dependent r²SCAN hybrid": {"crystal's_gap": 6.68, "highest_filled_level": 2.49, "lowest_empty_level": 4.26, "has_gap": true, "sum_of_the_moments'_sizes_muB": 1.74}}, "structure_in_r²SCAN": {"about": "z is along the line, and y normal to {111}. The atoms nearest to a core are given as element, x, y and z in Å from its middle, and Löwdin charge in e (less the cell's mean). Atoms count as bonded within 1.2 times the crystal's bond, and like ones that share no unlike neighbour within 1.22 times their covalent radii's sum and 1.4 bonds (1.5 if both lack a neighbour). A core is named after the element of most of its oddly bonded atoms.", "cell_ang": [[13.35, -13.56, 0.04], [13.52, 13.56, -0.09], [0.0, 0.0, 5.11]], "B core": {"period_ang": 2.55, "in_5.11_ang_of_line": {"rings_of_3_4_5_or_7_atoms": {"5": 4}, "atoms_without_their_four_usual_neighbours": {"B bonded to 2 B and 2 N": 4, "B bonded to 3 N": 2, "N bonded to 3 B": 2}}, "shortest_and_longest_bonds_ang": {"B–N": [1.47, 1.7], "B–B": [1.64, 2.02]}, "least_and_greatest_bond_angle_deg": [88, 133], "least_and_greatest_Voronoi_volume_percent_over_the_crystal's": [-12.8, 23.6], "electron's_potential_energy_around_it_over_the_far_atoms'_eV": -0.0, "atoms": ["B 0.91 -0.78 4.67 0.14", "B 0.91 -0.78 2.12 0.14", "B -1.13 -0.67 2.82 0.41", "B -1.13 -0.67 0.27 0.41", "N -0.44 -1.30 4.18 -0.37", "N -0.44 -1.30 1.63 -0.37", "B 1.47 0.39 3.67 0.13", "B 1.47 0.39 1.12 0.13", "N -1.00 1.28 2.62 -0.42", "N -1.00 1.28 0.06 -0.42", "B 0.45 2.17 5.08 0.41", "B 0.45 2.17 2.52 0.41", "N 1.25 1.85 3.77 -0.36", "N 1.25 1.85 1.22 -0.36", "B -1.75 1.75 3.89 0.37", "B -1.75 1.75 1.34 0.37", "N 2.05 -1.79 2.40 -0.38", "N 2.05 -1.79 4.95 -0.38", "N -2.62 -1.05 2.73 -0.37", "N -2.62 -1.05 0.18 -0.37", "N 2.91 0.08 1.13 -0.36", "N 2.91 0.08 3.69 -0.36", "B -0.39 -2.93 4.01 0.39", "B -0.39 -2.93 1.45 0.39"]}, "N core": {"period_ang": 2.55, "in_5.11_ang_of_line": {"rings_of_3_4_5_or_7_atoms": {"5": 2, "7": 6}, "atoms_without_their_four_usual_neighbours": {"N bonded to 2 B and 1 N": 4}}, "shortest_and_longest_bonds_ang": {"B–N": [1.46, 1.78], "N–N": [1.31, 1.31]}, "least_and_greatest_bond_angle_deg": [89, 139], "least_and_greatest_Voronoi_volume_percent_over_the_crystal's": [-13.1, 16.7], "electron's_potential_energy_around_it_over_the_far_atoms'_eV": 0.06, "atoms": ["N 0.08 0.52 4.26 -0.14", "N 0.08 0.53 1.70 -0.14", "N -0.49 -0.62 1.42 -0.16", "N -0.49 -0.62 3.97 -0.16", "B 1.50 0.82 4.00 0.37", "B 1.50 0.82 1.44 0.37", "B -1.09 1.45 4.82 0.39", "B -1.09 1.45 2.27 0.39", "B -1.93 -0.37 1.21 0.37", "B -1.93 -0.37 3.77 0.37", "B -0.14 -2.06 1.33 0.36", "B -0.14 -2.06 3.89 0.36", "N -1.91 1.10 1.06 -0.37", "N -1.91 1.10 3.61 -0.37", "N 2.19 0.19 0.15 -0.39", "N 2.19 0.19 2.70 -0.39", "N 0.65 -2.41 0.06 -0.38", "N 0.65 -2.41 2.61 -0.38", "B 2.11 -1.59 0.07 0.40", "B 2.12 -1.59 2.63 0.40", "N -2.57 -0.89 5.05 -0.38", "N -2.57 -0.89 2.50 -0.38", "N 1.43 2.51 3.86 -0.39", "N 1.43 2.51 1.31 -0.39"]}}, "notes_on_the_results": {"doubts": ["In r²SCAN this cell has little or no gap, so its energy and structure may depend on the few k-points along the line, and a hybrid's gap or moments there can be false.", "The DFT code warned of uncompensated_moments in r²SCAN."]}, "run_times": ["r²SCAN relaxations of a clean dipole's atoms and cell, in the DFT code, 3 runs (312 atoms): 342 to 1,399 s each on 8 vCPUs (AMD EPYC).", "r²SCAN band edges of a clean dipole, in the DFT code, 2 runs (312 atoms): 51 to 60 s each on 16 vCPUs (AMD EPYC).", "r²SCAN band edges of a clean dipole, in the DFT code (312 atoms): 22 s on one H200.", "r²SCAN single point of a clean dipole, with a search for lower electronic states, in the DFT code (312 atoms): 491 s on 8 vCPUs (AMD EPYC).", "HSE06 single point of a clean dipole, with a search for lower electronic states, in the DFT code (312 atoms): 45 s on one H200.", "dielectric-dependent r²SCAN hybrid single point of a clean dipole, with a search for lower electronic states, in the DFT code (312 atoms): 50 s on one H200.", "r²SCAN relaxations of the stacking fault alone, in the DFT code (14 atoms): 16 s on 8 vCPUs (AMD EPYC).", "a search for other forms of the cores, with the learned potential PET-MAD, 2 runs (312 atoms): 577 to 1,040 s each on 16 vCPUs (AMD EPYC, Intel Xeon).", "r²SCAN single point of the perfect supercell, with a search for lower electronic states, in the DFT code (288 atoms): 103 s on 8 vCPUs (AMD EPYC).", "HSE06 single point of the perfect supercell, with a search for lower electronic states, in the DFT code (288 atoms): 18 s on one H200.", "dielectric-dependent r²SCAN hybrid single point of the perfect supercell, with a search for lower electronic states, in the DFT code (288 atoms): 24 s on one H200."]}